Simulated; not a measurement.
{"property": "energy of slip along a plane", "host": "InN", "host_structure": "wurtzite", "slip": "slip by 1/3[2 -1 -1 0] on (0 0 0 1), in the shuffle set", "series": ["The slip by 1/3[2 -1 -1 0] on (0 0 0 1), in the shuffle set in wurtzite crystals", "Slip in wurtzite InN"], "definition": "It's the generalised stacking-fault energy: the excess over the perfect crystal, for each unit of area, as the crystal above a plane slips on that below. Its highest value is the unstable fault energy, and isn't a dislocation's Peierls barrier. On the straight path the atoms and the cell relax only along the normal. Its second half mirrors its first. On the free path they also relax sideways, at right angles to the vector. No atom relaxes along the vector, and the plane keeps its smallest cell, so a lower route may exist. Where the plane has unlike gaps between its layers of atoms, the curve is for one of them, which the structure shows.", "method": "r²SCAN, with plane waves and PAW, in a leaning periodic cell of 16 atoms with no vacuum, and one slip plane in its 23 Å. The learned potential PET-MAD mapped 143 shifts, up to 1.2 Å to either side of the straight path. Its lowest route gave the free path's starts. The plane waves faded out smoothly about a cutoff of 510 eV, with Gaussian smearing of 0.05 eV, and energies are taken to zero width. It was relaxed on 8×8×1 (generalised) k-points, and its energy is on 13×13×1 (generalised). The DFT code's search for lower electronic states ran on each final structure, and included magnetic ones. HSE06, PBEsol and LDA repeated the highest points as single points on r²SCAN's structures, at 480, 480 and 480 eV. The structures were scaled by 0.998 for PBEsol and 0.988 for LDA, which brings the pure host to that functional's own volume. HSE06 took the coarser mesh, and its energies add r²SCAN's change from that to the finer one. There is no spin–orbit coupling, and no vibration or temperature. Neighbours are listed out to 2.64 Å, or to 1.22 times the nearest one's distance if that is more.", "known_errors": "The energy of slip hasn't been checked against measurements. Cells half as long again moved six curves' tops by 0.3% on average. A search on a wider grid, with about four times the points, found no lower unbroken path for any of 20 curves drawn at random.", "doubts": ["Some of these results are doubtful; see the notes after them."], "geometry_r2SCAN": {"vector_in_the_printed_cells_ang": [-1.774, 3.072, 0.0], "its_length_ang": 3.548, "gap_between_the_atomic_planes_ang": 2.171}, "straight_path": {"highest_energy_mJ_per_m2": {"r2SCAN": 1506, "HSE06": 1642, "PBEsol": 1411, "LDA": 1480}, "agreement": "The methods agree on the sign. They span 231, or 15% of their mean size.", "its_share_of_the_vector": 0.5, "steepest_slope_r2SCAN_GPa": 13.89, "curve_r2SCAN": {"share_of_the_vector": [0.083, 0.167, 0.25, 0.333, 0.417, 0.5], "energy_mJ_per_m2": [69.9, 278, 609, 1012, 1365, 1506], "restoring_stress_GPa": [4.72, 9.27, 12.91, 13.68, 9.14, 0.0], "expansion_along_the_normal_ang": [0.0, 0.0, 0.01, 0.03, 0.05, 0.06], "gap_on_the_mesh_eV": [0.82, 0.78, 0.73, 0.67, 0.61, 0.57], "shortest_distance_across_the_plane_ang": ["In–N 2.18", "In–N 2.21", "In–N 2.27", "In–N 2.38", "In–N 2.54", "In–N 2.72"]}, "at_the_highest_point_r2SCAN": {"on_the_coarser_mesh_mJ_per_m2": 1506, "nearest_inequivalent_atoms": [{"element": "In", "height_ang": -3.94, "neighbours_ang": "3 N at 2.163, 1 N at 2.172", "bader_charge_e": 1.55}, {"element": "N", "height_ang": -1.77, "neighbours_ang": "1 In at 2.172, 3 In at 2.177", "bader_charge_e": -1.5}, {"element": "In", "height_ang": -1.03, "neighbours_ang": "3 N at 2.177", "bader_charge_e": 1.55}, {"element": "N", "height_ang": 1.03, "neighbours_ang": "3 In at 2.201", "bader_charge_e": -1.51}, {"element": "In", "height_ang": 1.84, "neighbours_ang": "1 N at 2.168, 3 N at 2.201", "bader_charge_e": 1.46}, {"element": "N", "height_ang": 4.01, "neighbours_ang": "3 In at 2.161, 1 In at 2.168", "bader_charge_e": -1.55}], "cell_ang": [[3.548, 0.0, 0.0], [1.774, 3.072, 0.0], [-0.887, 1.536, 22.95]], "atoms_ang": ["N 1.774 1.024 1.056", "In 3.548 2.048 1.749", "N 3.548 2.048 3.918", "In 1.774 1.024 4.611", "N 1.774 1.024 6.780", "In 3.548 2.048 7.474", "N 3.548 2.048 9.646", "In 1.774 1.024 10.384", "N 0.887 2.560 12.451", "In 2.661 3.584 13.257", "N 2.661 3.584 15.425", "In 0.887 2.560 16.114", "N 0.887 2.560 18.283", "In 2.661 3.584 18.975", "N 2.661 3.584 21.145", "In 0.887 2.560 21.837"]}}, "free_path": {"highest_energy_mJ_per_m2": {"r2SCAN": 1458, "HSE06": 1595, "PBEsol": 1365, "LDA": 1429}, "agreement": "The methods agree on the sign. They span 230, or 16% of their mean size.", "its_share_of_the_vector": 0.5, "curve_r2SCAN": {"share_of_the_vector": [0.083, 0.167, 0.25, 0.333, 0.417, 0.5, 0.583, 0.667, 0.75, 0.833, 0.917], "energy_mJ_per_m2": [69.8, 276, 602, 992, 1326, 1458, 1326, 992, 602, 276, 69.8], "restoring_stress_GPa": [4.71, 9.16, 12.59, 13.1, 8.6, 0.0, -8.6, -13.1, -12.59, -9.16, -4.71], "expansion_along_the_normal_ang": [0.0, 0.0, 0.01, 0.02, 0.04, 0.04, 0.04, 0.02, 0.01, 0.0, 0.0], "move_to_the_side_ang": [-0.01, -0.02, -0.06, -0.12, -0.19, -0.23, -0.19, -0.12, -0.06, -0.02, -0.01], "gap_on_the_mesh_eV": [0.82, 0.78, 0.74, 0.68, 0.61, 0.58, 0.61, 0.68, 0.74, 0.78, 0.82], "shortest_distance_across_the_plane_ang": ["In–N 2.18", "In–N 2.21", "In–N 2.27", "In–N 2.37", "In–N 2.52", "In–N 2.71", "In–N 2.52", "In–N 2.37", "In–N 2.27", "In–N 2.21", "In–N 2.18"]}, "at_the_highest_point_r2SCAN": {"on_the_coarser_mesh_mJ_per_m2": 1458, "nearest_inequivalent_atoms": [{"element": "In", "height_ang": -3.92, "neighbours_ang": "3 N at 2.163, 1 N at 2.171", "bader_charge_e": 1.55}, {"element": "N", "height_ang": -1.75, "neighbours_ang": "1 In at 2.137, 1 In at 2.171, 2 In at 2.193", "bader_charge_e": -1.5}, {"element": "In", "height_ang": -1.02, "neighbours_ang": "1 N at 2.137, 2 N at 2.193", "bader_charge_e": 1.56}, {"element": "N", "height_ang": 1.02, "neighbours_ang": "1 In at 2.157, 2 In at 2.231", "bader_charge_e": -1.51}, {"element": "In", "height_ang": 1.84, "neighbours_ang": "1 N at 2.157, 1 N at 2.166, 2 N at 2.231", "bader_charge_e": 1.46}, {"element": "N", "height_ang": 4.01, "neighbours_ang": "3 In at 2.162, 1 In at 2.166", "bader_charge_e": -1.55}], "cell_ang": [[3.548, 0.0, 0.0], [1.774, 3.072, 0.0], [-0.692, 1.649, 22.932]], "atoms_ang": ["N 1.781 1.028 1.065", "In 3.555 2.053 1.760", "N 3.555 2.053 3.928", "In 1.782 1.029 4.622", "N 1.782 1.029 6.790", "In 3.556 2.053 7.486", "N 3.594 2.075 9.656", "In 1.854 1.071 10.386", "N 1.090 2.677 12.429", "In 2.817 3.675 13.248", "N 2.865 3.702 15.413", "In 1.089 2.677 16.105", "N 1.089 2.677 18.272", "In 2.863 3.701 18.966", "N 2.863 3.701 21.135", "In 1.089 2.677 21.829"]}}, "perfect_crystal_r2SCAN": {"space_group": "P6_3mc (186)", "unstrained_cell_to_which_the_indices_refer": {"a_ang": 3.548, "b_ang": 3.548, "c_ang": 5.722, "alpha": 90.0, "beta": 90.0, "gamma": 120.0}, "bulk_modulus_at_fixed_shape_and_sites_GPa": 140, "unstrained_gap_eV": 0.08, "atoms": [{"element": "N", "neighbours_ang": "3 In at 2.161, 1 In at 2.171", "bader_charge_e": -1.55}, {"element": "In", "neighbours_ang": "3 N at 2.161, 1 N at 2.171", "bader_charge_e": 1.55}]}, "notes_on_the_results": {"doubts": ["In HSE06 the DFT code warned of gap_may_close. That is a numerical caution on a cell with little or no gap, and not a finding."]}, "run_times": ["r²SCAN relaxation of the perfect crystal, in the DFT code (4 atoms): 14 s on 8 vCPUs (AMD EPYC).", "a search of paths of slip on the learned potential PET-MAD (8 atoms): 21 s on 16 vCPUs (AMD EPYC).", "r²SCAN single points of the perfect crystal, in the DFT code (16 atoms): 38 s on 8 vCPUs (Intel Xeon).", "r²SCAN relaxations and single points along a slip, in the DFT code, 3 runs (16 atoms): 130 to 914 s each on 16 vCPUs (Intel Xeon 6975P-C).", "HSE06 single points on r²SCAN's structures, in the DFT code (16 atoms): 494 s on 16 vCPUs (Intel Xeon).", "PBEsol search for the perfect crystal's volume, in the DFT code (4 atoms): 5 s on 8 vCPUs (AMD EPYC).", "PBEsol single points on r²SCAN's structures, in the DFT code (16 atoms): 96 s on 16 vCPUs (AMD EPYC).", "LDA search for the perfect crystal's volume, in the DFT code (4 atoms): 6 s on 8 vCPUs (AMD EPYC).", "LDA single points on r²SCAN's structures, in the DFT code (16 atoms): 75 s on 16 vCPUs (AMD EPYC)."]}